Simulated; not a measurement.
{"material": "Fm-3m NaI(110) on R-3m Ba₃V₂O₈(01-12)", "family": "junctions of semiconductors and insulators", "design": {"substrate": "Ba3V2O8", "film": "NaI", "fit": 1}, "method": "One abrupt interface between two stoichiometric slabs in vacuum, at 0 K, with the film strained to the substrate. Indices are on the axes of each space group's standard setting. Each crystal was relaxed beforehand in r²SCAN+rVV10 in VASP. The learned potential PET-MAD ranked its faces and endings, and with D3 chose the arrangement, and but for magnetic metals and some other magnets set the film's thinning and inner displacements and each slab's far face, which DFT holds as they are. r²SCAN+rVV10 in our DFT code (PAW, 480 eV, dipole correction) relaxed up to 6 Å on each side of the interface, and the same atoms of each slab alone, for up to three pairs of endings. The values are those of the pair with the highest work of separation less the cost of its two cuts, which is the potential's less what the bare slabs gain in DFT. Band edges are those of the unstrained bulk crystals in HSE06, plus any spin–orbit shift from r²SCAN in VASP, lined up by the atoms' potentials in each slab's middle, and followed to the interface along any field there.", "check_against_measurements": {"summary": "The valence offsets were compared with published measurements on 103 pairs, whatever face was measured, and the conduction offsets on 40, many of them derived from measured gaps. They were 0.91 and 0.93 eV off (root mean square). Half of the valence offsets were within 0.38 eV, but 19 missed by over 1 eV, and the worst by 3.9 eV. Sorted afterwards, those with a face that is said to be made neutral by a partly filled plane, or with a warning of a field, did no better than predicting no change, and those with a gap of over 6 eV were about 1.2 eV off. The work and the dipole are unchecked. About a fifth of the library was added after this comparison: most of its magnets, ordered alloys and semimetals, every crystal of over 24 atoms, and those with Pr, Nd or a noble gas.", "properties": {"valence offset": {"bar": "missed, with a mean error in a change of 0.92 eV, against a bar of 0.35 and 1.76 for predicting no change", "least_change_taken_as_resolved": "0.95 eV"}, "conduction offset": {"bar": "missed, with a mean error in a change of 0.70 eV, against a bar of 0.35 and 1.42 for predicting no change", "least_change_taken_as_resolved": "0.95 eV"}}}, "known_limit": "Our DFT code often warns that a k-mesh, which is shifted off Γ, lacks the crystal's symmetry. For 107 bulk crystals with that warning, the HSE06 gaps were within 0.1 eV of VASP's. Its effect on the slabs is untested.", "warnings": ["Nothing tests how far the two crystals would react in time, or whether this interface could be grown. Other faces, endings or oxygen contents can give very different values."], "caution": "Some of these results are doubtful; see the notes after them.", "substrate": {"formula": "Ba3V2O8", "space_group": "R-3m", "lattice_lengths_A": [5.751, 5.751, 21.286], "face": "(01-12)", "cells_in_the_ending": 1, "outer_planes_before_relaxing": "BaO, O at 0.5 Å, V at 1.2 Å, BaO₄ at 2.1 Å", "on_the_relaxed_bare_face": "each element's outermost atom lies at a depth of 0.0 Å for O, 0.6 Å for Ba and 1.3 Å for V", "hse06_gap_eV": 5.34, "r2scan_rvv10_gap_without_spin_orbit_coupling_eV": 4.16, "spin_orbit_coupling_included": true, "bare_ionisation_energy_eV": 6.83, "bare_electron_affinity_eV": 1.49}, "film": {"formula": "NaI", "space_group": "Fm-3m", "lattice_lengths_A": [6.381, 6.381, 6.381], "face": "(110)", "cells_in_the_ending": 1, "outer_planes_before_relaxing": "NaI, NaI at 2.3 Å", "on_the_relaxed_bare_face": "each element's outermost atom lies at a depth of 0.0 Å for I and 0.3 Å for Na", "note": "The lattice lengths are the unstrained crystal's, and the bare levels the strained film's.", "hse06_gap_eV": 4.47, "r2scan_rvv10_gap_without_spin_orbit_coupling_eV": 4.49, "spin_orbit_coupling_included": true, "bare_ionisation_energy_eV": 6.22, "bare_electron_affinity_eV": 1.75}, "fit": "3 cells of NaI(110) on 2 of Ba₃V₂O₈(01-12), with [1-1-2] along [01-1-1], in 90.1 Å² and 152 atoms; the film is strained by +4.1% and +0.2% in the plane and −1.5% along its normal", "values": {"valence_offset_eV": 1.29, "conduction_offset_eV": 0.42, "work_of_separation_J_per_m2": 0.56, "shortest_distance_across_A": 2.21, "interface_dipole_eV": 0.68, "alignment": "staggered (type II), with the lower conduction edge in Ba₃V₂O₈ and the higher valence edge in NaI"}, "standard_errors": {}, "definitions": {"valence_offset_eV": "The film's valence edge less the substrate's.", "conduction_offset_eV": "The film's conduction edge less the substrate's.", "work_of_separation_J_per_m2": "The energy to part the interface into two relaxed slabs, with the film still strained.", "shortest_distance_across_A": "The shortest distance between an atom of the substrate and one of the film.", "interface_dipole_eV": "How far joining raises the film's levels against the substrate's, from where a common vacuum level puts them."}, "search": ["the learned potential PET-MAD, with D3's dispersion, relaxed 32 placings, and has a work of separation of 0.60 J/m² for this one", "Ba₃V₂O₈ ends, before relaxing and in one cell of its face, in BaO, O at 0.5 Å, V at 1.2 Å, BaO₄ at 2.1 Å", "NaI ends, before relaxing and in one cell of its face, in NaI, NaI at 2.3 Å"], "other_endings": [], "bonding": "shortest distance across 2.21 Å (Na–O, the film's atom first); contacts within 1.17 times their covalent radii and 0.7 Å of both atoms' shortest: Na–O 6.7 per nm² at 2.21–2.51 Å, Na–V 2.2 per nm² at 2.95–2.99 Å, I–Ba 6.7 per nm² at 3.45–4.10 Å", "structure": {"cell_A": [[0.0, 7.834, 0.0], [-11.502, 0.0, 0.0], [0.0, 0.0, 50.4]], "symbols": "O Ba O V O O Ba O O V O Ba O O Ba O V O O Ba O O V O Ba O O Ba O V O O Ba O O V O Ba O O Ba O V O O Ba O O V O Ba O O Ba O V O O Ba O O V O Ba O O Ba O V O O Ba O O V O Ba O O Ba O V O O Ba O O V O Ba O O Ba O V O O Ba O O V O Ba O Na I Na I Na I Na I Na I Na I Na I Na I Na I Na I Na I Na I Na I Na I Na I Na I Na I Na I Na I Na I Na I Na I Na I Na I", "substrate_atoms": 104, "positions_from_the_learned_potential_A": [[-5.76, 6.18, 7.64], [-2.88, 5.49, 8.21], [-5.78, 1.03, 8.45], [-5.76, 7.28, 8.94], [-4.29, 3.85, 9.74], [-1.46, 3.85, 9.75], [-2.87, 1.53, 9.97], [-1.45, 7.01, 9.9], [-4.3, 7.02, 9.88], [-5.75, 3.64, 10.62], [-11.5, 2.11, 11.38], [-2.87, 5.39, 11.73], [-5.75, 4.82, 11.87], [-2.88, 0.28, 12.3], [-5.75, 7.56, 12.46], [-2.87, 3.01, 12.8], [-2.88, 1.48, 13.52], [-1.48, 5.93, 14.22], [-4.27, 5.93, 14.22], [-5.75, 3.61, 14.36], [-4.27, 1.3, 14.5], [-1.48, 1.3, 14.5], [-2.88, 5.74, 15.2], [-2.88, 4.2, 15.92], [-0.0, 7.49, 16.21], [-2.88, 6.95, 16.41], [-5.75, 2.38, 16.82], [-2.88, 1.84, 17.02], [-5.75, 5.14, 17.31], [-5.75, 3.59, 18.03], [-4.35, 0.2, 18.73], [-1.4, 0.2, 18.73], [-2.88, 5.72, 18.87], [-1.4, 3.41, 19.01], [-4.35, 3.41, 19.01], [-5.75, 0.02, 19.71], [-0.0, 6.31, 20.41], [-2.87, 1.76, 20.7], [-5.79, 1.23, 20.91], [-2.79, 4.52, 21.41], [-5.7, 3.96, 21.53], [-2.75, 7.24, 21.89], [-2.83, 5.73, 22.64], [-1.41, 2.43, 23.64], [-4.16, 2.17, 23.0], [-5.81, 7.83, 23.31], [-4.27, 5.58, 23.56], [-1.47, 5.57, 23.68], [-3.0, 2.08, 24.26], [-3.04, 0.52, 24.94], [-11.17, 3.92, 25.2], [-3.57, 3.13, 25.47], [-0.01, 6.18, 7.64], [-8.63, 5.49, 8.21], [-0.03, 1.03, 8.45], [-0.01, 7.28, 8.94], [-10.04, 3.85, 9.74], [-7.21, 3.85, 9.75], [-8.62, 1.53, 9.97], [-7.2, 7.01, 9.9], [-10.05, 7.02, 9.88], [-11.5, 3.64, 10.62], [-5.75, 2.11, 11.38], [-8.62, 5.39, 11.73], [-0.0, 4.82, 11.87], [-8.63, 0.28, 12.3], [-11.5, 7.56, 12.46], [-8.62, 3.01, 12.8], [-8.63, 1.48, 13.52], [-7.23, 5.93, 14.22], [-10.03, 5.93, 14.22], [0.0, 3.61, 14.36], [-10.03, 1.3, 14.5], [-7.23, 1.3, 14.5], [-8.63, 5.74, 15.2], [-8.63, 4.2, 15.92], [-5.75, 7.49, 16.21], [-8.63, 6.95, 16.41], [0.0, 2.38, 16.82], [-8.63, 1.84, 17.02], [-11.5, 5.14, 17.31], [0.0, 3.59, 18.03], [-10.1, 0.2, 18.73], [-7.15, 0.2, 18.73], [-8.63, 5.72, 18.87], [-7.15, 3.41, 19.01], [-10.1, 3.41, 19.01], [0.0, 0.02, 19.71], [-5.71, 6.32, 20.44], [-8.61, 1.79, 20.71], [-0.02, 1.22, 20.94], [-8.66, 4.5, 21.32], [-11.5, 3.94, 21.56], [-8.62, 7.22, 21.75], [-8.63, 5.72, 22.53], [-7.11, 2.43, 23.27], [-9.95, 2.26, 23.32], [-11.5, 0.02, 23.33], [-10.08, 5.53, 23.44], [-7.16, 5.51, 23.39], [-8.48, 2.03, 24.23], [-8.25, 0.44, 24.64], [-5.97, 4.08, 25.22], [-8.49, 3.11, 25.59], [-0.26, 2.48, 42.49], [-2.17, 7.7, 42.76], [-0.25, 6.39, 40.62], [-9.84, 1.17, 40.49], [-0.26, 2.47, 38.3], [-2.17, 7.69, 38.3], [-0.26, 6.39, 36.08], [-9.84, 1.17, 36.08], [-0.26, 2.47, 33.86], [-2.17, 7.69, 33.86], [-0.24, 6.32, 31.43], [-9.68, 1.03, 31.41], [-0.36, 2.38, 29.57], [-2.34, 0.05, 29.7], [-2.89, 6.2, 25.56], [-11.07, 0.66, 26.86], [-4.09, 5.09, 42.49], [-6.01, 2.48, 42.76], [-4.09, 1.17, 40.62], [-2.17, 3.78, 40.49], [-4.09, 5.08, 38.3], [-6.01, 2.47, 38.3], [-4.09, 1.17, 36.08], [-2.17, 3.78, 36.08], [-4.09, 5.08, 33.86], [-6.01, 2.47, 33.86], [-4.15, 1.3, 31.7], [-2.17, 3.82, 31.79], [-4.11, 5.34, 29.56], [-5.88, 2.72, 29.12], [-3.38, 1.56, 27.18], [-1.84, 4.4, 27.82], [-7.93, 7.7, 42.49], [-9.84, 5.09, 42.76], [-7.92, 3.78, 40.62], [-6.01, 6.39, 40.49], [-7.93, 7.69, 38.3], [-9.84, 5.08, 38.3], [-7.93, 3.78, 36.08], [-6.01, 6.39, 36.08], [-7.93, 7.69, 33.86], [-9.84, 5.08, 33.86], [-7.88, 3.73, 31.59], [-6.01, 6.41, 31.73], [-7.83, 7.13, 29.41], [-9.66, 4.76, 29.25], [-8.57, 2.27, 27.63], [-5.73, 6.96, 27.11]], "relaxed_positions_A": [[-5.76, 6.18, 7.64], [-2.88, 5.49, 8.21], [-5.78, 1.03, 8.45], [-5.76, 7.28, 8.94], [-4.29, 3.85, 9.74], [-1.46, 3.85, 9.75], [-2.87, 1.53, 9.97], [-1.45, 7.01, 9.9], [-4.3, 7.02, 9.88], [-5.75, 3.64, 10.62], [-11.5, 2.11, 11.38], [-2.87, 5.39, 11.73], [-5.75, 4.82, 11.87], [-2.88, 0.28, 12.3], [-5.75, 7.56, 12.46], [-2.87, 3.01, 12.8], [-2.88, 1.48, 13.52], [-1.48, 5.93, 14.22], [-4.27, 5.93, 14.22], [-5.75, 3.61, 14.36], [-4.27, 1.3, 14.5], [-1.48, 1.3, 14.5], [-2.88, 5.74, 15.2], [-2.88, 4.2, 15.92], [0.0, 7.49, 16.21], [-2.88, 6.95, 16.41], [-5.75, 2.38, 16.82], [-2.88, 1.84, 17.02], [-5.75, 5.14, 17.31], [-5.75, 3.59, 18.03], [-4.35, 0.2, 18.73], [-1.4, 0.2, 18.73], [-2.88, 5.72, 18.87], [-1.4, 3.41, 19.01], [-4.35, 3.41, 19.01], [-5.75, 0.02, 19.71], [-0.0, 6.32, 20.42], [-2.88, 1.76, 20.71], [-5.79, 1.23, 20.91], [-2.79, 4.51, 21.41], [-5.7, 3.96, 21.53], [-2.76, 7.24, 21.88], [-2.83, 5.72, 22.63], [-1.41, 2.42, 23.61], [-4.17, 2.18, 23.0], [-5.79, 7.82, 23.29], [-4.27, 5.56, 23.55], [-1.46, 5.56, 23.67], [-3.0, 2.07, 24.25], [-3.04, 0.51, 24.91], [-11.17, 3.91, 25.19], [-3.54, 3.12, 25.48], [-0.01, 6.18, 7.64], [-8.63, 5.49, 8.21], [-0.03, 1.03, 8.45], [-0.01, 7.28, 8.94], [-10.04, 3.85, 9.74], [-7.21, 3.85, 9.75], [-8.62, 1.53, 9.97], [-7.2, 7.01, 9.9], [-10.05, 7.02, 9.88], [-11.5, 3.64, 10.62], [-5.75, 2.11, 11.38], [-8.62, 5.39, 11.73], [0.0, 4.82, 11.87], [-8.63, 0.28, 12.3], [-11.5, 7.56, 12.46], [-8.62, 3.01, 12.8], [-8.63, 1.48, 13.52], [-7.23, 5.93, 14.22], [-10.03, 5.93, 14.22], [0.0, 3.61, 14.36], [-10.03, 1.3, 14.5], [-7.23, 1.3, 14.5], [-8.63, 5.74, 15.2], [-8.63, 4.2, 15.92], [-5.75, 7.49, 16.21], [-8.63, 6.95, 16.41], [0.0, 2.38, 16.82], [-8.63, 1.84, 17.02], [-11.5, 5.14, 17.31], [0.0, 3.59, 18.03], [-10.1, 0.2, 18.73], [-7.15, 0.2, 18.73], [-8.63, 5.72, 18.87], [-7.15, 3.41, 19.01], [-10.1, 3.41, 19.01], [0.0, 0.02, 19.71], [-5.72, 6.33, 20.44], [-8.61, 1.79, 20.72], [-0.02, 1.23, 20.93], [-8.66, 4.49, 21.33], [-11.5, 3.95, 21.56], [-8.63, 7.21, 21.73], [-8.63, 5.71, 22.53], [-7.11, 2.42, 23.27], [-9.95, 2.26, 23.3], [-11.49, 0.01, 23.31], [-10.08, 5.52, 23.44], [-7.16, 5.5, 23.39], [-8.49, 2.01, 24.21], [-8.27, 0.42, 24.6], [-5.97, 4.06, 25.22], [-8.49, 3.08, 25.58], [-0.27, 2.49, 42.55], [-2.18, 7.71, 42.81], [-0.26, 6.4, 40.68], [-9.85, 1.18, 40.55], [-0.27, 2.48, 38.35], [-2.18, 7.7, 38.35], [-0.27, 6.4, 36.13], [-9.85, 1.18, 36.13], [-0.27, 2.48, 33.91], [-2.18, 7.7, 33.91], [-0.24, 6.32, 31.46], [-9.68, 1.04, 31.43], [-0.36, 2.4, 29.59], [-2.36, 0.06, 29.73], [-2.91, 6.16, 25.55], [-11.08, 0.69, 26.88], [-4.1, 5.1, 42.55], [-6.02, 2.49, 42.81], [-4.09, 1.18, 40.68], [-2.18, 3.79, 40.55], [-4.1, 5.09, 38.35], [-6.02, 2.48, 38.35], [-4.1, 1.18, 36.13], [-2.18, 3.79, 36.13], [-4.1, 5.09, 33.91], [-6.02, 2.48, 33.91], [-4.17, 1.3, 31.73], [-2.18, 3.83, 31.81], [-4.11, 5.33, 29.56], [-5.89, 2.71, 29.1], [-3.31, 1.55, 27.18], [-1.82, 4.44, 27.82], [-7.93, 7.71, 42.55], [-9.85, 5.1, 42.81], [-7.93, 3.79, 40.68], [-6.02, 6.4, 40.55], [-7.93, 7.7, 38.35], [-9.85, 5.09, 38.35], [-7.93, 3.79, 36.13], [-6.02, 6.4, 36.13], [-7.93, 7.7, 33.91], [-9.85, 5.09, 33.91], [-7.88, 3.74, 31.62], [-6.03, 6.4, 31.75], [-7.81, 7.18, 29.4], [-9.67, 4.79, 29.26], [-8.59, 2.31, 27.65], [-5.72, 6.97, 27.08]], "largest_force_eV_per_A": 0.032}, "notes_on_the_results": {"warnings": ["The joined cell has rearranged, moving an atom of Na in NaI by 3.2 Å, and another search could end elsewhere.", "The crystals have begun to react or mix, and the values include that. These atoms have lost at least half of their shortest bonds to their own crystal, and are bonded to the other: 1 Na of NaI (from I to O)."]}, "run_times": ["structure search with the learned potential PET-MAD and D3 (152 atoms): 327 s on 16 vCPUs (AMD EPYC).", "r²SCAN+rVV10 potentials and edges of a bulk crystal in our DFT code, 2 runs (2 to 13 atoms): 6 to 7 s each on 16 vCPUs (AMD EPYC, Intel Xeon).", "HSE06 band edges of a bulk crystal in our DFT code, 2 runs (2 to 13 atoms): 5 to 21 s each on 16 vCPUs (AMD EPYC).", "r²SCAN+rVV10 relaxation of a slab in our DFT code, 3 runs (48 to 152 atoms): 16 to 197 s each on 16 vCPUs (AMD EPYC).", "r²SCAN+rVV10 single point of a slab in our DFT code, 3 runs (48 to 152 atoms): 18 to 174 s each on 16 vCPUs (AMD EPYC)."]}